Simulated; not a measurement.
{"material": "I4/mmm Sr₂TiO₄(001) on F-43m SiC(100)", "family": "junctions of semiconductors and insulators", "design": {"substrate": "SiC", "film": "Sr2TiO4", "fit": 1}, "method": "One abrupt interface between two stoichiometric slabs in vacuum, at 0 K, with the film strained to the substrate. Indices are on the axes of each space group's standard setting. Each crystal was relaxed beforehand in r²SCAN+rVV10 in VASP. The learned potential PET-MAD ranked its faces and endings, and with D3 chose the arrangement, and but for magnetic metals and some other magnets set the film's thinning and inner displacements and each slab's far face, which DFT holds as they are. r²SCAN+rVV10 in our DFT code (PAW, 480 eV, dipole correction) relaxed up to 6 Å on each side of the interface, and the same atoms of each slab alone, for up to three pairs of endings. The values are those of the pair whose joined cell has the lowest energy in that DFT, once their unlike far faces are allowed for. The joined cells have the same atoms, and what one far face costs more than another is taken from single points of the same method, on slabs as wide as one repeat of the ending, which have those far faces, as the potential relaxed them, under the same top. Band edges are those of the unstrained bulk crystals in HSE06, plus any spin–orbit shift, lined up by the atoms' potentials in each slab's middle, and followed to the interface along any field there. The spin–orbit shifts of Sr₂TiO₄ are from r²SCAN in VASP.", "check_against_measurements": {"summary": "The valence offsets were compared with published measurements on 103 pairs, whatever face was measured, and the conduction offsets on 40, many of them derived from measured gaps. They were 0.91 and 0.93 eV off (root mean square). Half of the valence offsets were within 0.38 eV, but 19 missed by over 1 eV, and the worst by 3.9 eV. Sorted afterwards, those with a face that is said to be made neutral by a partly filled plane, or with a warning of a field, did no better than predicting no change, and those with a gap of over 6 eV were about 1.2 eV off. The work and the dipole are unchecked. About a fifth of the library was added after this comparison: most of its magnets, ordered alloys and semimetals, every crystal of over 24 atoms, and those with Pr, Nd or a noble gas.", "properties": {"valence offset": {"bar": "missed, with a mean error in a change of 0.92 eV, against a bar of 0.35 and 1.76 for predicting no change", "least_change_taken_as_resolved": "0.95 eV"}, "conduction offset": {"bar": "missed, with a mean error in a change of 0.70 eV, against a bar of 0.35 and 1.42 for predicting no change", "least_change_taken_as_resolved": "0.95 eV"}}}, "known_limit": "Our DFT code often warns that a k-mesh, which is shifted off Γ, lacks the crystal's symmetry. For 107 bulk crystals with that warning, the HSE06 gaps were within 0.1 eV of VASP's. Its effect on the slabs is untested.", "warnings": ["Nothing tests how far the two crystals would react in time, or whether this interface could be grown. Other faces, endings or oxygen contents can give very different values."], "caution": "Some of these results are doubtful; see the notes after them.", "substrate": {"formula": "SiC", "space_group": "F-43m", "lattice_lengths_A": [4.35, 4.35, 4.35], "face": "(100)", "cells_in_the_ending": 2, "outer_planes_before_relaxing": "Si, C₂ at 1.1 Å, Si₂ at 2.2 Å", "on_the_relaxed_bare_face": "each element's outermost atom lies at a depth of 0.0 Å for Si and 1.7 Å for C", "hse06_gap_eV": 2.22, "r2scan_rvv10_gap_without_spin_orbit_coupling_eV": 1.68, "spin_orbit_coupling_included": false, "bare_ionisation_energy_eV": null, "bare_electron_affinity_eV": null}, "film": {"formula": "Sr2TiO4", "space_group": "I4/mmm", "lattice_lengths_A": [3.881, 3.881, 12.579], "face": "(001)", "cells_in_the_ending": 1, "outer_planes_before_relaxing": "SrO, TiO₂ at 2.0 Å", "on_the_relaxed_bare_face": "each element's outermost atom lies at a depth of 0.0 Å for O, 0.2 Å for Sr and 1.9 Å for Ti", "note": "The lattice lengths are the unstrained crystal's, and the bare levels the strained film's.", "hse06_gap_eV": 3.53, "r2scan_rvv10_gap_without_spin_orbit_coupling_eV": 2.43, "spin_orbit_coupling_included": true, "bare_ionisation_energy_eV": 4.86, "bare_electron_affinity_eV": 1.33}, "fit": "5 cells of Sr₂TiO₄(001) on 8 of SiC(100), with [120] along [001], in 75.7 Å² and 249 atoms; the film is strained by +0.2% and +0.2% in the plane and +0.0% along its normal", "values": {"valence_offset_eV": null, "conduction_offset_eV": null, "work_of_separation_J_per_m2": null, "shortest_distance_across_A": 1.61, "interface_dipole_eV": null, "alignment": null}, "standard_errors": {}, "definitions": {"valence_offset_eV": "The film's valence edge less the substrate's.", "conduction_offset_eV": "The film's conduction edge less the substrate's.", "work_of_separation_J_per_m2": "The energy to part the interface into two relaxed slabs, with the film still strained.", "shortest_distance_across_A": "The shortest distance between an atom of the substrate and one of the film.", "interface_dipole_eV": "How far joining raises the film's levels against the substrate's, from where a common vacuum level puts them."}, "search": ["SiC(100) is made neutral by a partly filled outer plane, and ends, before relaxing and in 2 cells of its face, in Si, C₂ at 1.1 Å, Si₂ at 2.2 Å", "Sr₂TiO₄ ends, before relaxing and in one cell of its face, in SrO, TiO₂ at 2.0 Å"], "other_endings": null, "bonding": "shortest distance across 1.61 Å (O–Si, the film's atom first); contacts within 1.17 times their covalent radii and 0.7 Å of both atoms' shortest: O–Si 1.3 per nm² at 1.61 Å, Sr–Si 6.6 per nm² at 3.08–3.53 Å", "structure": {"cell_A": [[6.152, 6.152, 0.0], [-6.152, 6.152, 0.0], [0.0, 0.0, 53.76]], "symbols": "Si C C Si Si C C Si Si C C Si Si C C Si Si C C Si Si C C Si Si C C Si Si C C Si Si C C Si Si C C Si Si C C Si Si C C Si Si C C Si Si C C Si Si C C Si Si C C Si Si C C Si Si C C Si Si C C Si Si C C Si Si C C Si Si C C Si Si C C Si Si C C Si Si C C Si Si C C Si Si C C Si Si C C Si Si C C Si Si C C Si Si C C Si Si C C Si Si C C Si Si C C Si Si C C Si Si C C Si O Sr Ti O O Sr O O Sr Ti O O Sr O O Sr Ti O O Sr O O Sr Ti O O Sr O O Sr Ti O O Sr O O Sr Ti O O Sr O O Sr Ti O O Sr O O Sr Ti O O Sr O O Sr Ti O O Sr O O Sr Ti O O Sr O O Sr Ti O O Sr O O Sr Ti O O Sr O O Sr Ti O O Sr O O Sr Ti O O Sr O O Sr Ti O O Sr O", "substrate_atoms": 144, "positions_from_the_learned_potential_A": [[-1.55, 4.62, 7.1], [-1.54, 3.75, 8.74], [1.54, 2.41, 8.74], [-3.08, 3.08, 9.68], [-0.0, 3.08, 9.68], [0.08, 4.62, 10.78], [-0.08, 1.54, 10.78], [-1.54, 4.62, 11.84], [-1.54, 1.54, 11.91], [-1.54, 3.09, 12.96], [1.54, 3.06, 12.96], [-3.08, 3.08, 14.05], [0.0, 3.08, 14.05], [0.0, 4.61, 15.14], [0.0, 1.54, 15.14], [-1.54, 4.61, 16.22], [-1.54, 1.54, 16.22], [-1.54, 3.08, 17.31], [1.54, 3.08, 17.31], [-3.08, 3.08, 18.4], [0.0, 3.08, 18.4], [0.0, 4.61, 19.49], [0.0, 1.54, 19.49], [-1.54, 4.61, 20.57], [-1.54, 1.54, 20.57], [-1.53, 3.08, 21.65], [1.52, 3.08, 21.64], [3.07, 9.22, 22.7], [-0.0, 3.07, 22.76], [-0.0, 4.7, 23.82], [-0.01, 1.45, 23.83], [-1.54, 4.61, 24.89], [4.6, 7.68, 24.91], [-0.93, 3.08, 25.82], [0.92, 3.08, 25.82], [-0.01, 2.98, 27.38], [1.53, 1.55, 7.1], [-4.61, 6.82, 8.74], [-1.54, 5.49, 8.74], [0.0, 0.0, 9.68], [-3.08, 6.15, 9.68], [-2.99, 7.69, 10.78], [-3.16, 4.62, 10.78], [1.54, 1.54, 11.84], [-4.61, 4.62, 11.91], [-4.61, 6.17, 12.96], [-1.54, 6.14, 12.96], [-6.15, 6.15, 14.05], [-3.08, 6.15, 14.05], [-3.08, 7.69, 15.14], [-3.08, 4.61, 15.14], [1.54, 1.54, 16.22], [-4.61, 4.61, 16.22], [-4.61, 6.15, 17.31], [-1.54, 6.15, 17.31], [-6.15, 6.15, 18.4], [-3.08, 6.15, 18.4], [-3.08, 7.69, 19.49], [-3.08, 4.61, 19.49], [1.54, 1.54, 20.57], [-4.61, 4.61, 20.57], [-4.61, 6.14, 21.66], [-1.54, 6.16, 21.66], [0.0, 12.26, 22.75], [-3.08, 6.14, 22.76], [-3.09, 7.75, 23.78], [-3.07, 4.54, 23.8], [-4.6, 7.68, 24.88], [-4.53, 4.55, 25.02], [-3.95, 6.18, 25.86], [-2.16, 6.14, 25.82], [-2.99, 6.53, 27.37], [1.53, 7.7, 7.1], [1.54, 6.82, 8.74], [4.61, 5.49, 8.74], [0.0, 6.16, 9.68], [3.07, 6.15, 9.68], [3.16, 7.69, 10.78], [2.99, 4.62, 10.78], [1.54, 7.69, 11.84], [1.54, 4.62, 11.91], [1.54, 6.17, 12.96], [4.61, 6.14, 12.96], [0.0, 6.15, 14.05], [3.08, 6.15, 14.05], [3.08, 7.69, 15.14], [3.08, 4.61, 15.14], [1.54, 7.69, 16.22], [1.54, 4.61, 16.22], [1.54, 6.15, 17.31], [4.61, 6.15, 17.31], [0.0, 6.15, 18.4], [3.08, 6.15, 18.4], [3.08, 7.69, 19.49], [3.08, 4.61, 19.49], [1.54, 7.69, 20.57], [1.54, 4.61, 20.57], [1.54, 6.16, 21.66], [4.61, 6.14, 21.66], [0.0, 6.2, 22.74], [3.08, 6.16, 22.76], [3.08, 7.75, 23.81], [3.06, 4.55, 23.78], [1.63, 7.74, 25.03], [1.55, 4.62, 24.89], [2.21, 6.12, 25.88], [3.96, 6.16, 25.86], [3.12, 5.61, 27.39], [4.6, 4.62, 7.1], [-1.54, 9.9, 8.74], [1.54, 8.57, 8.74], [3.08, 3.08, 9.68], [-0.0, 9.23, 9.68], [0.08, 10.77, 10.78], [-0.08, 7.69, 10.78], [4.61, 4.62, 11.84], [-1.54, 7.69, 11.91], [-1.54, 9.25, 12.96], [1.54, 9.22, 12.96], [3.08, 3.08, 14.05], [0.0, 9.23, 14.05], [0.0, 10.77, 15.14], [0.0, 7.69, 15.14], [4.61, 4.61, 16.22], [-1.54, 7.69, 16.22], [-1.54, 9.23, 17.31], [1.54, 9.23, 17.31], [-3.08, 9.23, 18.4], [-0.0, 9.23, 18.4], [-0.0, 10.77, 19.49], [0.0, 7.69, 19.49], [4.61, 4.61, 20.57], [-1.54, 7.69, 20.57], [-1.51, 9.23, 21.66], [1.52, 9.23, 21.66], [-3.07, 9.23, 22.68], [0.01, 9.23, 22.82], [0.01, 10.8, 23.93], [0.02, 7.66, 23.93], [4.54, 4.56, 24.96], [-1.61, 7.75, 24.95], [-1.55, 9.22, 26.07], [1.52, 9.22, 26.11], [-0.02, 9.25, 27.03], [-0.43, 8.27, 46.66], [0.81, 5.82, 46.5], [-0.43, 8.28, 44.73], [-1.04, 6.43, 44.71], [1.42, 7.66, 44.72], [0.81, 5.82, 42.87], [-0.43, 8.27, 42.72], [0.81, 5.81, 40.41], [-0.43, 8.28, 40.25], [0.81, 5.81, 38.42], [1.42, 7.66, 38.42], [-1.04, 6.43, 38.42], [-0.43, 8.28, 36.59], [0.81, 5.81, 36.43], [-0.37, 8.24, 34.12], [0.85, 5.74, 33.96], [-0.41, 8.26, 32.33], [-1.0, 6.5, 31.93], [1.35, 7.69, 31.85], [0.87, 5.57, 30.22], [1.99, 3.29, 30.25], [3.26, 7.04, 46.66], [4.5, 4.59, 46.5], [3.27, 7.05, 44.73], [2.65, 5.2, 44.71], [5.11, 6.43, 44.72], [4.5, 4.59, 42.87], [3.26, 7.04, 42.72], [4.5, 4.58, 40.41], [3.27, 7.04, 40.25], [4.5, 4.58, 38.42], [5.11, 6.43, 38.42], [2.65, 5.2, 38.42], [3.27, 7.04, 36.59], [4.5, 4.58, 36.43], [3.15, 7.06, 34.09], [4.44, 4.68, 33.95], [3.24, 7.07, 32.02], [2.64, 5.22, 32.06], [5.09, 6.42, 32.17], [4.54, 4.65, 30.13], [-0.05, 9.33, 28.63], [-1.66, 4.58, 46.66], [-0.42, 2.13, 46.5], [-1.66, 4.59, 44.73], [-2.27, 2.74, 44.71], [0.19, 3.97, 44.72], [-0.42, 2.13, 42.87], [-1.66, 4.58, 42.72], [-0.43, 2.12, 40.41], [-1.66, 4.58, 40.25], [-0.42, 2.12, 38.42], [0.19, 3.97, 38.42], [-2.27, 2.74, 38.42], [-1.66, 4.58, 36.59], [-0.42, 2.12, 36.43], [-1.64, 4.69, 34.11], [-0.46, 2.13, 33.94], [-1.66, 4.58, 32.05], [-2.26, 2.75, 32.18], [0.21, 3.98, 32.17], [-0.42, 2.1, 30.32], [-5.35, 5.92, 30.23], [2.03, 3.35, 46.66], [-2.88, 7.05, 46.5], [2.04, 3.36, 44.73], [1.42, 1.51, 44.71], [-2.27, 8.89, 44.72], [-2.89, 7.05, 42.87], [2.03, 3.35, 42.72], [-2.89, 7.04, 40.41], [2.04, 3.35, 40.25], [-2.89, 7.04, 38.42], [-2.27, 8.89, 38.42], [1.42, 1.51, 38.42], [2.04, 3.35, 36.59], [-2.89, 7.04, 36.43], [2.16, 3.39, 34.12], [-2.96, 6.98, 33.98], [2.05, 3.34, 32.11], [1.43, 1.5, 32.25], [-2.18, 8.88, 31.99], [-3.05, 7.04, 30.36], [-1.63, 4.53, 30.19], [-5.35, 5.81, 46.66], [2.04, 9.52, 46.5], [-5.35, 5.82, 44.73], [0.19, 10.12, 44.71], [-3.5, 5.2, 44.72], [2.04, 9.51, 42.87], [-5.35, 5.81, 42.72], [2.04, 9.51, 40.41], [-5.35, 5.81, 40.25], [2.04, 9.51, 38.42], [-3.5, 5.2, 38.42], [0.19, 10.12, 38.42], [-5.35, 5.81, 36.59], [2.04, 9.5, 36.43], [-5.36, 5.7, 34.12], [2.12, 9.54, 33.95], [-5.39, 5.78, 32.1], [0.18, 10.05, 31.95], [-3.5, 5.2, 32.11], [2.08, 9.58, 30.07], [3.38, 7.13, 30.16]], "relaxed_positions_A": [[-1.55, 4.62, 7.1], [-1.54, 3.75, 8.74], [1.54, 2.41, 8.74], [-3.08, 3.08, 9.68], [-0.0, 3.08, 9.68], [0.08, 4.62, 10.78], [-0.08, 1.54, 10.78], [-1.54, 4.62, 11.84], [-1.54, 1.54, 11.91], [-1.54, 3.09, 12.96], [1.54, 3.06, 12.96], [-3.08, 3.08, 14.05], [0.0, 3.08, 14.05], [0.0, 4.61, 15.14], [0.0, 1.54, 15.14], [-1.54, 4.61, 16.22], [-1.54, 1.54, 16.22], [-1.54, 3.08, 17.31], [1.54, 3.08, 17.31], [-3.08, 3.08, 18.4], [0.0, 3.08, 18.4], [0.0, 4.61, 19.49], [0.0, 1.54, 19.49], [-1.54, 4.61, 20.57], [-1.54, 1.54, 20.57], [-1.52, 3.07, 21.65], [1.52, 3.07, 21.65], [3.07, 9.22, 22.69], [-0.0, 3.08, 22.77], [-0.01, 4.71, 23.82], [-0.01, 1.44, 23.84], [-1.56, 4.62, 24.9], [4.6, 7.68, 24.93], [-0.85, 3.09, 25.81], [0.84, 3.09, 25.81], [0.0, 2.94, 27.41], [1.53, 1.55, 7.1], [-4.61, 6.82, 8.74], [-1.54, 5.49, 8.74], [0.0, 0.0, 9.68], [-3.08, 6.15, 9.68], [-2.99, 7.69, 10.78], [-3.16, 4.62, 10.78], [1.54, 1.54, 11.84], [-4.61, 4.62, 11.91], [-4.61, 6.17, 12.96], [-1.54, 6.14, 12.96], [-6.15, 6.15, 14.05], [-3.08, 6.15, 14.05], [-3.08, 7.69, 15.14], [-3.08, 4.61, 15.14], [1.54, 1.54, 16.22], [-4.61, 4.61, 16.22], [-4.61, 6.15, 17.31], [-1.54, 6.15, 17.31], [-6.15, 6.15, 18.4], [-3.08, 6.15, 18.4], [-3.08, 7.69, 19.49], [-3.08, 4.61, 19.49], [1.54, 1.54, 20.57], [-4.61, 4.61, 20.57], [-4.61, 6.15, 21.66], [-1.54, 6.17, 21.67], [-0.0, 12.27, 22.74], [-3.08, 6.16, 22.77], [-3.09, 7.76, 23.82], [-3.07, 4.54, 23.79], [-4.61, 7.69, 24.92], [-4.56, 4.58, 24.94], [-3.97, 6.16, 25.82], [-2.28, 6.11, 25.89], [-3.23, 5.54, 27.38], [1.53, 7.7, 7.1], [1.54, 6.82, 8.74], [4.61, 5.49, 8.74], [0.0, 6.16, 9.68], [3.07, 6.15, 9.68], [3.16, 7.69, 10.78], [2.99, 4.62, 10.78], [1.54, 7.69, 11.84], [1.54, 4.62, 11.91], [1.54, 6.17, 12.96], [4.61, 6.14, 12.96], [0.0, 6.15, 14.05], [3.08, 6.15, 14.05], [3.08, 7.69, 15.14], [3.08, 4.61, 15.14], [1.54, 7.69, 16.22], [1.54, 4.61, 16.22], [1.54, 6.15, 17.31], [4.61, 6.15, 17.31], [0.0, 6.15, 18.4], [3.08, 6.15, 18.4], [3.08, 7.69, 19.49], [3.08, 4.61, 19.49], [1.54, 7.69, 20.57], [1.54, 4.61, 20.57], [1.54, 6.17, 21.67], [4.61, 6.15, 21.66], [-0.0, 6.21, 22.76], [3.07, 6.16, 22.77], [3.08, 7.76, 23.82], [3.06, 4.54, 23.79], [1.64, 7.74, 25.05], [1.54, 4.62, 24.9], [2.26, 6.12, 25.89], [3.93, 6.15, 25.85], [3.15, 5.54, 27.41], [4.6, 4.62, 7.1], [-1.54, 9.9, 8.74], [1.54, 8.57, 8.74], [3.08, 3.08, 9.68], [-0.0, 9.23, 9.68], [0.08, 10.77, 10.78], [-0.08, 7.69, 10.78], [4.61, 4.62, 11.84], [-1.54, 7.69, 11.91], [-1.54, 9.25, 12.96], [1.54, 9.22, 12.96], [3.08, 3.08, 14.05], [0.0, 9.23, 14.05], [0.0, 10.77, 15.14], [0.0, 7.69, 15.14], [4.61, 4.61, 16.22], [-1.54, 7.69, 16.22], [-1.54, 9.23, 17.31], [1.54, 9.23, 17.31], [-3.08, 9.23, 18.4], [0.0, 9.23, 18.4], [0.0, 10.77, 19.49], [0.0, 7.69, 19.49], [4.61, 4.61, 20.57], [-1.54, 7.69, 20.57], [-1.52, 9.22, 21.67], [1.51, 9.22, 21.67], [-3.08, 9.22, 22.69], [-0.01, 9.22, 22.83], [-0.01, 10.8, 23.91], [-0.0, 7.66, 23.99], [4.54, 4.57, 24.95], [-1.65, 7.73, 25.05], [-1.56, 9.28, 26.13], [1.54, 9.3, 26.14], [-0.02, 9.27, 27.06], [-0.35, 8.28, 46.63], [0.89, 5.83, 46.46], [-0.34, 8.29, 44.7], [-0.96, 6.44, 44.68], [1.5, 7.67, 44.68], [0.89, 5.83, 42.84], [-0.35, 8.28, 42.68], [0.89, 5.82, 40.37], [-0.34, 8.29, 40.22], [0.89, 5.82, 38.39], [1.5, 7.67, 38.38], [-0.96, 6.44, 38.39], [-0.34, 8.29, 36.56], [0.89, 5.82, 36.4], [-0.32, 8.25, 34.11], [0.93, 5.75, 33.93], [-0.33, 8.27, 32.31], [-0.93, 6.51, 31.9], [1.44, 7.69, 31.89], [0.96, 5.58, 30.18], [2.07, 3.28, 30.23], [3.34, 7.05, 46.63], [4.58, 4.6, 46.46], [3.35, 7.06, 44.7], [2.73, 5.21, 44.68], [5.19, 6.44, 44.68], [4.58, 4.6, 42.84], [3.35, 7.05, 42.68], [4.58, 4.59, 40.37], [3.35, 7.06, 40.22], [4.58, 4.59, 38.39], [5.2, 6.44, 38.38], [2.73, 5.21, 38.39], [3.35, 7.05, 36.56], [4.58, 4.59, 36.4], [3.23, 7.07, 34.09], [4.52, 4.68, 33.92], [3.32, 7.08, 32.01], [2.73, 5.22, 32.04], [5.17, 6.43, 32.18], [4.62, 4.65, 30.14], [-0.01, 9.22, 28.67], [-1.58, 4.59, 46.63], [-0.34, 2.14, 46.46], [-1.57, 4.6, 44.7], [-2.19, 2.75, 44.68], [0.27, 3.98, 44.68], [-0.34, 2.14, 42.84], [-1.58, 4.59, 42.68], [-0.34, 2.13, 40.37], [-1.57, 4.59, 40.22], [-0.34, 2.13, 38.39], [0.27, 3.98, 38.38], [-2.19, 2.75, 38.39], [-1.57, 4.59, 36.56], [-0.34, 2.13, 36.4], [-1.57, 4.72, 34.1], [-0.37, 2.13, 33.92], [-1.57, 4.6, 32.03], [-2.18, 2.77, 32.17], [0.3, 3.98, 32.19], [-0.35, 2.1, 30.34], [-5.32, 5.94, 30.22], [2.11, 3.36, 46.63], [-2.8, 7.06, 46.46], [2.12, 3.37, 44.7], [1.5, 1.52, 44.68], [-2.19, 8.9, 44.68], [-2.8, 7.06, 42.84], [2.12, 3.36, 42.68], [-2.8, 7.05, 40.37], [2.12, 3.36, 40.22], [-2.8, 7.06, 38.39], [-2.19, 8.9, 38.38], [1.5, 1.52, 38.39], [2.12, 3.36, 36.56], [-2.8, 7.05, 36.4], [2.26, 3.38, 34.11], [-2.87, 6.99, 33.94], [2.13, 3.34, 32.09], [1.51, 1.5, 32.21], [-2.1, 8.89, 31.95], [-3.0, 7.05, 30.25], [-1.46, 4.51, 30.19], [-5.27, 5.82, 46.63], [2.12, 9.53, 46.46], [-5.26, 5.83, 44.7], [0.27, 10.13, 44.68], [-3.42, 5.21, 44.68], [2.12, 9.52, 42.84], [-5.27, 5.82, 42.68], [2.12, 9.52, 40.37], [-5.26, 5.82, 40.22], [2.12, 9.52, 38.39], [-3.42, 5.21, 38.38], [0.27, 10.13, 38.39], [-5.26, 5.82, 36.56], [2.12, 9.51, 36.4], [-5.26, 5.71, 34.11], [2.2, 9.55, 33.91], [-5.3, 5.79, 32.07], [0.27, 10.07, 31.96], [-3.41, 5.21, 32.04], [2.21, 9.59, 29.99], [3.44, 7.15, 30.17]], "largest_force_eV_per_A": 0.056}, "notes_on_the_results": {"warnings": ["SiC's bare levels, and so the dipole, are those of its partly filled plane, and may be far from a real surface's. So may the line-up, where the crystals hardly bond.", "The joined cell has rearranged, moving an atom of O in Sr₂TiO₄ by 1.7 Å, and another search could end elsewhere.", "The crystals have begun to react or mix, and the values include that. These atoms have lost at least half of their shortest bonds to their own crystal, and are bonded to the other: 1 O of Sr₂TiO₄ (from Ti to Si).", "The comparison with measurements ranked the pairs of endings by their works of separation less the learned potential's costs of cutting their faces, and wasn't repeated with this ranking."], "why_null": "Values of bare_ionisation_energy_eV, bare_electron_affinity_eV, work_of_separation_J_per_m2, interface_dipole_eV, other_endings, valence_offset_eV, conduction_offset_eV and alignment that aren't known to be sound are left out."}, "run_times": ["structure search with the learned potential PET-MAD and D3 (249 atoms): 1,120 s on 16 vCPUs (AMD EPYC).", "r²SCAN+rVV10 potentials and edges of a bulk crystal in our DFT code, 2 runs (2 to 7 atoms): 4 to 6 s each on 16 vCPUs (AMD EPYC, Intel Xeon).", "HSE06 band edges of a bulk crystal in our DFT code, 2 runs (2 to 7 atoms): 5 to 8 s each on 16 vCPUs (AMD EPYC, Intel Xeon).", "r²SCAN+rVV10 relaxation of a slab in our DFT code, 5 runs (105 to 249 atoms): 77 to 1,220 s each on 16 vCPUs (Intel Xeon).", "r²SCAN+rVV10 single point of a slab in our DFT code, 2 runs (249 atoms): 285 to 312 s each on 60 vCPUs (AMD EPYC).", "r²SCAN+rVV10 single point of a slab in our DFT code, 3 runs (105 to 144 atoms): 119 to 154 s each on 16 vCPUs (Intel Xeon).", "r²SCAN+rVV10 single points of two or three slabs that differ in their far faces, for the ranking, in our DFT code (36 to 40 atoms): 135 s on 16 vCPUs (Intel Xeon).", "HSE06 band edges of SiC, at listed points and over the zone, in our DFT code (2 atoms): 7 s on 16 vCPUs (Intel Xeon).", "HSE06 band edges of Sr₂TiO₄, at listed points and over the zone, in our DFT code (7 atoms): 10 s on 16 vCPUs (AMD EPYC)."]}